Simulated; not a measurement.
{"material": "Pm-3m ScPd₃(100) on Imma MgB₇(010)", "family": "metals on semiconductors and insulators", "design": {"substrate": "MgB7", "film": "ScPd3", "fit": 1}, "method": "One abrupt interface between two stoichiometric slabs in vacuum, at 0 K, with the film strained to the substrate. Indices are on the axes of each space group's standard setting. Each crystal was relaxed beforehand in r²SCAN+rVV10 in VASP. The learned potential PET-MAD ranked its faces and endings, and with D3 chose the arrangement, and but for magnetic metals and some other magnets set the film's thinning and inner displacements and each slab's far face, which DFT holds as they are. r²SCAN+rVV10 in our DFT code (PAW, 480 eV, dipole correction) relaxed up to 6 Å on each side of the interface, and the same atoms of each slab alone, for up to three pairs of endings. The values are those of the pair with the highest work of separation less the cost of its two cuts, which is the potential's less what the bare slabs gain in DFT. Band edges are those of the unstrained bulk crystals in HSE06, plus any spin–orbit shift from r²SCAN in VASP, lined up by the atoms' potentials in each slab's middle, and followed to the interface along any field there.", "check_against_measurements": {"summary": "The barriers were compared with published measurements on 249 pairs, whatever face was measured and with a pair's two barriers related by its measured gap, and were 0.45 eV off for electrons and 0.53 for holes (root mean square), with the largest misses on wide gaps. Their differences between two substrates under one metal beat predicting none, though for electrons only narrowly without the gaps of over 5 eV, but those between two metals on one substrate didn't: they were 0.44 eV off against 0.38, though 70% of those measured at 0.2 eV or more had the right sign. The works were compared with those of 62 pairs, mostly from liquid drops on ceramics or glass and then raised by 28% (the median by which the solid metals' calculated surface energies exceed their liquids' measured surface tensions), and were 0.76 J/m² too high on average, most of all on nitrides, SiC and diamond, and their differences were worse than predicting none (1.04 against 0.54 J/m²). The dipole is unchecked. Where two metals' barriers were calculated to differ by 0.65 eV or more, the measured difference was typically a third of that, so a ranking of metals is the calculation's, and may not hold in real contacts. The 25 electron barriers that were calculated at 0.6 eV or less, with 1.5 eV or more for holes, were 0.5 eV too low on average. About a fifth of the library was added after this comparison: most of its magnets, ordered alloys and semimetals, every crystal of over 24 atoms, and those with Pr, Nd or a noble gas. Eleven electron barriers with those metals, seven of them Cr's, were then 0.77 eV off, or 0.43 without Cr on BN, which was 2.2 eV too low. Three more were stopped unfinished.", "properties": {"electron barrier": {"bar": "missed, with an error in a change of substrate of 0.63 eV, against a bar of 0.40 and 1.31 for predicting no change", "least_change_taken_as_resolved": "0.65 eV"}, "hole barrier": {"bar": "missed, with an error in a change of substrate of 0.80 eV, against a bar of 0.40 and 1.71 for predicting no change", "least_change_taken_as_resolved": "0.8 eV"}}, "failed": {"a barrier's change between two metals on one substrate": "an error of 0.44 eV, against a bar of 0.40 and 0.38 for predicting no change", "work of separation": "an error in a change of 1.04 J/m², against a bar of 0.45 and 0.54 for predicting no change"}}, "known_limit": "Against measurements of liquid metals on crystals with a gap, this method's works of separation did worse than predicting no change. They are those of ideal, clean faces, and can be many times the measured ones, above all on diamond, SiC and nitrides. Our DFT code often warns that a k-mesh, which is shifted off Γ, lacks the crystal's symmetry. For 107 bulk crystals with that warning, the HSE06 gaps were within 0.1 eV of VASP's. Its effect on the slabs is untested.", "warnings": ["Only those faces of MgB₇ that have small cells were tried, so it may have one of lower energy.", "Nothing tests how far the two crystals would react in time, or whether this interface could be grown. Other faces, endings or oxygen contents can give very different values."], "caution": "Some of these results are doubtful; see the notes after them.", "substrate": {"formula": "MgB7", "space_group": "Imma", "lattice_lengths_A": [5.954, 10.416, 8.092], "face": "(010)", "cells_in_the_ending": 1, "outer_planes_before_relaxing": "Mg₂, B₄ at 1.0 Å, B₁₀ at 1.8 Å (the cut goes through a plane of Mg₄, and leaves it partly filled, with Mg₂)", "on_the_relaxed_bare_face": "each element's outermost atom lies at a depth of 0.0 Å for Mg and 1.5 Å for B", "hse06_gap_eV": 2.15, "r2scan_rvv10_gap_without_spin_orbit_coupling_eV": 1.67, "spin_orbit_coupling_included": false, "bare_ionisation_energy_eV": 4.61, "bare_electron_affinity_eV": 2.46}, "film": {"formula": "ScPd3", "space_group": "Pm-3m", "lattice_lengths_A": [3.966, 3.966, 3.966], "face": "(100)", "cells_in_the_ending": 1, "outer_planes_before_relaxing": "Pd₂, ScPd at 2.0 Å", "on_the_relaxed_bare_face": "each element's outermost atom lies at a depth of 0.0 Å for Pd and 1.8 Å for Sc", "note": "The lattice lengths are the unstrained crystal's, and the bare levels the strained film's.", "bare_work_function_eV": 4.75}, "fit": "6 cells of ScPd₃(100) on 2 of MgB₇(010), with [010] along [001], in 96.4 Å² and 328 atoms; the film is strained by +2.0% and +0.1% in the plane and −1.0% along its normal", "values": {"electron_barrier_eV": 1.22, "hole_barrier_eV": 0.93, "work_of_separation_J_per_m2": 2.99, "shortest_distance_across_A": 2.14, "interface_dipole_eV": 1.07}, "standard_errors": {}, "definitions": {"electron_barrier_eV": "The substrate's conduction edge less the Fermi level.", "hole_barrier_eV": "The Fermi level less the substrate's valence edge.", "work_of_separation_J_per_m2": "The energy to part the interface into two relaxed slabs, with the film still strained.", "shortest_distance_across_A": "The shortest distance between an atom of the substrate and one of the film.", "interface_dipole_eV": "How far joining raises the film's levels against the substrate's, from where a common vacuum level puts them."}, "search": ["the learned potential PET-MAD, with D3's dispersion, relaxed 32 placings of 2 pairs of endings, and has a work of separation of 3.13 J/m² for this one", "MgB₇ ends, before relaxing and in one cell of its face, in Mg₂, B₄ at 1.0 Å, B₁₀ at 1.8 Å (the cut goes through a plane of Mg₄, and leaves it partly filled, with Mg₂)", "ScPd₃ ends, before relaxing and in one cell of its face, in Pd₂, ScPd at 2.0 Å"], "other_endings": ["in the same DFT with ScPd₃ ending in ScPd, Pd₂ at 2.0 Å, which ranks 0.29 J/m² behind: electron barrier 0.73 eV, hole barrier 1.42 eV, dipole +0.90 eV and work of separation 2.70 J/m², with a bare work function of 4.09 eV for ScPd₃ and Sc–B nearest across (its joined cell's furthest atom, of Mg, moved 2.41 Å; less sure, for a field in a slab, states deep in a bare slab's gap, a rearranged joined cell, a rearranged bare slab and the start of a reaction or of mixing)"], "bonding": "shortest distance across 2.14 Å (Pd–B, the film's atom first); contacts within 1.17 times their covalent radii and 0.7 Å of both atoms' shortest: Pd–B 18.7 per nm² at 2.14–2.58 Å, Pd–Mg 18.7 per nm² at 2.43–2.87 Å", "structure": {"cell_A": [[0.0, 8.092, 0.0], [-11.909, 0.0, 0.0], [0.0, 0.0, 44.8]], "symbols": "Mg Mg B B B B B B B B B B B B B B B B B B B B B B B B B B B B Mg Mg Mg Mg B B B B B B B B B B B B B B B B B B B B B B B B B B B B Mg Mg Mg Mg B B B B B B B B B B B B B B B B B B B B B B B B B B B B Mg Mg Mg Mg B B B B B B B B B B B B B B B B B B B B B B B B B B B B Mg Mg Mg Mg B B B B B B B B B B B B B B B B B B B B B B B B B B B B Mg Mg Mg Mg B B B B B B B B B B B B B B B B B B B B B B B B B B B B Mg Mg Mg Mg B B B B B B B B B B B B B B B B B B B B B B B B B B B B Mg Mg Mg Mg B B B B B B B B B B B B B B B B B B B B B B B B B B B B Mg Mg Sc Pd Pd Pd Sc Pd Pd Pd Sc Pd Pd Pd Sc Pd Pd Pd Sc Pd Pd Pd Sc Pd Pd Pd Sc Pd Pd Pd Sc Pd Pd Pd Sc Pd Pd Pd Sc Pd Pd Pd Sc Pd Pd Pd Sc Pd Pd Pd Sc Pd Pd Pd Sc Pd Pd Pd Sc Pd Pd Pd Sc Pd Pd Pd Sc Pd Pd Pd Sc Pd Pd Pd", "substrate_atoms": 256, "positions_from_the_learned_potential_A": [[-1.46, 1.99, 6.59], [-5.97, 5.22, 7.06], [-2.96, 4.26, 7.57], [-5.96, 7.85, 7.5], [-3.0, 0.98, 7.96], [-5.93, 3.06, 7.82], [-2.98, 2.67, 8.26], [-5.93, 1.39, 8.26], [-1.5, 3.7, 8.39], [-4.5, 0.35, 8.35], [-4.43, 3.7, 8.36], [-1.46, 0.35, 8.36], [-2.04, 5.39, 8.56], [-5.01, 6.78, 8.58], [-3.9, 5.39, 8.55], [-0.94, 6.77, 8.58], [-3.9, 2.72, 9.86], [-0.93, 1.33, 9.86], [-2.04, 2.72, 9.88], [-5.02, 1.33, 9.85], [-4.44, 4.41, 10.02], [-1.47, 7.73, 10.03], [-1.51, 4.41, 10.04], [-4.48, 7.73, 10.02], [-2.98, 5.47, 10.07], [-5.95, 6.68, 10.09], [-2.98, 7.17, 10.71], [-5.95, 4.97, 10.71], [-2.98, 3.84, 10.92], [-5.95, 0.2, 10.92], [-4.47, 6.07, 11.79], [-1.49, 6.07, 11.79], [-2.98, 1.1, 11.79], [-5.95, 2.95, 11.79], [-5.95, 0.2, 12.66], [-2.98, 3.85, 12.66], [-5.95, 4.98, 12.92], [-2.98, 7.16, 12.92], [-5.95, 6.67, 13.53], [-2.98, 5.47, 13.53], [-4.48, 7.73, 13.58], [-1.51, 4.41, 13.58], [-1.47, 7.73, 13.58], [-4.45, 4.41, 13.58], [-5.03, 1.32, 13.73], [-2.05, 2.72, 13.73], [-0.93, 1.32, 13.73], [-3.9, 2.72, 13.73], [-0.93, 6.77, 15.06], [-3.9, 5.37, 15.06], [-5.03, 6.77, 15.06], [-2.05, 5.37, 15.06], [-1.47, 0.36, 15.21], [-4.45, 3.68, 15.21], [-4.48, 0.36, 15.21], [-1.51, 3.68, 15.21], [-5.95, 1.43, 15.26], [-2.98, 2.62, 15.26], [-5.95, 3.11, 15.87], [-2.98, 0.93, 15.87], [-5.95, 7.89, 16.13], [-2.98, 4.24, 16.13], [-1.49, 2.02, 17.0], [-4.47, 2.02, 17.0], [-5.95, 5.14, 17.0], [-2.98, 7.0, 17.0], [-2.98, 4.24, 17.87], [-5.95, 7.89, 17.87], [-2.98, 0.93, 18.13], [-5.95, 3.11, 18.13], [-2.98, 2.62, 18.74], [-5.95, 1.43, 18.74], [-1.51, 3.68, 18.79], [-4.48, 0.36, 18.79], [-4.45, 3.68, 18.79], [-1.47, 0.36, 18.79], [-2.05, 5.37, 18.94], [-5.03, 6.77, 18.94], [-3.9, 5.37, 18.94], [-0.93, 6.77, 18.94], [-3.9, 2.72, 20.27], [-0.93, 1.32, 20.27], [-2.05, 2.72, 20.27], [-5.03, 1.32, 20.27], [-4.45, 4.41, 20.42], [-1.47, 7.73, 20.42], [-1.51, 4.41, 20.42], [-4.48, 7.73, 20.42], [-2.98, 5.47, 20.46], [-5.95, 6.67, 20.46], [-2.98, 7.16, 21.08], [-5.95, 4.98, 21.08], [-2.98, 3.85, 21.34], [-5.95, 0.2, 21.34], [-4.47, 6.07, 22.21], [-1.49, 6.07, 22.21], [-2.98, 1.1, 22.21], [-5.95, 2.95, 22.21], [-5.95, 0.21, 23.04], [-2.98, 3.83, 23.06], [-5.96, 4.96, 23.26], [-2.97, 7.17, 23.28], [-5.95, 6.67, 23.87], [-2.98, 5.45, 23.89], [-4.49, 7.74, 23.95], [-1.51, 4.39, 23.96], [-1.47, 7.75, 23.98], [-4.46, 4.39, 23.95], [-5.03, 1.32, 24.13], [-2.04, 2.71, 24.15], [-0.93, 1.33, 24.18], [-3.91, 2.71, 24.15], [-0.94, 6.75, 25.42], [-3.96, 5.33, 25.37], [-5.04, 6.74, 25.37], [-2.02, 5.34, 25.36], [-1.47, 0.38, 25.63], [-4.46, 3.66, 25.62], [-4.52, 0.35, 25.6], [-1.52, 3.67, 25.61], [-5.97, 1.37, 25.68], [-2.99, 2.65, 25.7], [-5.95, 3.02, 26.2], [-3.0, 1.02, 26.26], [-6.0, 7.81, 26.39], [-3.01, 4.28, 26.46], [-5.1, 1.22, 27.88], [-3.0, 6.91, 26.66], [-7.41, 1.99, 6.59], [-0.02, 5.22, 7.06], [-8.91, 4.26, 7.57], [-0.01, 7.85, 7.5], [-8.95, 0.98, 7.96], [-11.88, 3.06, 7.82], [-8.94, 2.67, 8.26], [-11.88, 1.39, 8.26], [-7.46, 3.7, 8.39], [-10.45, 0.35, 8.35], [-10.39, 3.7, 8.36], [-7.41, 0.35, 8.36], [-8.0, 5.39, 8.56], [-10.96, 6.78, 8.58], [-9.86, 5.39, 8.55], [-6.89, 6.77, 8.58], [-9.86, 2.72, 9.86], [-6.88, 1.33, 9.86], [-8.0, 2.72, 9.88], [-10.98, 1.33, 9.85], [-10.39, 4.41, 10.02], [-7.43, 7.73, 10.03], [-7.46, 4.41, 10.04], [-10.44, 7.73, 10.02], [-8.93, 5.47, 10.07], [-11.91, 6.68, 10.09], [-8.93, 7.17, 10.71], [-11.91, 4.97, 10.71], [-8.93, 3.84, 10.92], [-11.91, 0.2, 10.92], [-10.42, 6.07, 11.79], [-7.44, 6.07, 11.79], [-8.93, 1.1, 11.79], [-11.91, 2.95, 11.79], [-11.91, 0.2, 12.66], [-8.93, 3.85, 12.66], [-11.91, 4.98, 12.92], [-8.93, 7.16, 12.92], [-11.91, 6.67, 13.53], [-8.93, 5.47, 13.53], [-10.44, 7.73, 13.58], [-7.46, 4.41, 13.58], [-7.43, 7.73, 13.58], [-10.4, 4.41, 13.58], [-10.98, 1.32, 13.73], [-8.0, 2.72, 13.73], [-6.88, 1.32, 13.73], [-9.86, 2.72, 13.73], [-6.88, 6.77, 15.06], [-9.86, 5.37, 15.06], [-10.98, 6.77, 15.06], [-8.0, 5.37, 15.06], [-7.43, 0.36, 15.21], [-10.4, 3.68, 15.21], [-10.44, 0.36, 15.21], [-7.46, 3.68, 15.21], [-11.91, 1.43, 15.26], [-8.93, 2.62, 15.26], [-11.91, 3.11, 15.87], [-8.93, 0.93, 15.87], [-11.91, 7.89, 16.13], [-8.93, 4.24, 16.13], [-7.44, 2.02, 17.0], [-10.42, 2.02, 17.0], [-11.91, 5.14, 17.0], [-8.93, 7.0, 17.0], [-8.93, 4.24, 17.87], [-11.91, 7.89, 17.87], [-8.93, 0.93, 18.13], [-11.91, 3.11, 18.13], [-8.93, 2.62, 18.74], [-11.91, 1.43, 18.74], [-7.46, 3.68, 18.79], [-10.44, 0.36, 18.79], [-10.4, 3.68, 18.79], [-7.43, 0.36, 18.79], [-8.0, 5.37, 18.94], [-10.98, 6.77, 18.94], [-9.86, 5.37, 18.94], [-6.88, 6.77, 18.94], [-9.86, 2.72, 20.27], [-6.88, 1.32, 20.27], [-8.0, 2.72, 20.27], [-10.98, 1.32, 20.27], [-10.4, 4.41, 20.42], [-7.43, 7.73, 20.42], [-7.46, 4.41, 20.42], [-10.44, 7.73, 20.42], [-8.93, 5.47, 20.46], [-11.91, 6.67, 20.46], [-8.93, 7.16, 21.08], [-11.91, 4.98, 21.08], [-8.93, 3.85, 21.34], [-11.91, 0.2, 21.34], [-10.42, 6.07, 22.21], [-7.44, 6.07, 22.21], [-8.93, 1.1, 22.21], [-11.91, 2.95, 22.21], [-11.91, 0.22, 23.09], [-8.94, 3.84, 23.08], [-11.91, 4.97, 23.3], [-8.94, 7.18, 23.27], [-11.91, 6.68, 23.93], [-8.93, 5.47, 23.89], [-10.43, 7.76, 23.99], [-7.45, 4.4, 23.97], [-7.43, 7.74, 23.92], [-10.41, 4.41, 24.0], [-10.98, 1.34, 24.2], [-8.01, 2.73, 24.16], [-6.89, 1.33, 24.12], [-9.86, 2.72, 24.17], [-6.89, 6.75, 25.34], [-9.84, 5.4, 25.4], [-10.95, 6.77, 25.43], [-7.96, 5.37, 25.36], [-7.43, 0.37, 25.55], [-10.38, 3.7, 25.66], [-10.44, 0.36, 25.68], [-7.43, 3.68, 25.65], [-0.01, 1.39, 25.78], [-8.9, 2.67, 25.73], [-0.02, 3.12, 26.3], [-8.91, 1.02, 26.23], [-0.01, 7.86, 26.49], [-8.86, 4.32, 26.47], [-10.05, 2.56, 27.85], [-8.53, 6.97, 26.96], [-8.04, 7.65, 38.2], [-6.06, 1.58, 38.21], [-6.06, 7.65, 36.31], [-8.04, 1.58, 36.32], [-8.04, 7.65, 34.32], [-6.06, 1.58, 34.34], [-6.12, 7.63, 32.4], [-8.05, 1.55, 32.38], [-8.06, 7.57, 30.32], [-6.01, 1.54, 30.42], [-6.09, 7.04, 28.37], [-7.84, 1.3, 28.38], [-4.07, 7.65, 38.2], [-2.09, 1.58, 38.21], [-2.09, 7.65, 36.31], [-4.07, 1.58, 36.32], [-4.07, 7.65, 34.32], [-2.09, 1.58, 34.34], [-2.11, 7.67, 32.38], [-4.06, 1.58, 32.39], [-4.27, 7.49, 30.56], [-2.01, 1.78, 30.51], [-2.8, 0.06, 28.72], [-3.13, 2.66, 28.04], [-0.1, 7.65, 38.2], [-10.03, 1.58, 38.21], [-10.03, 7.65, 36.31], [-0.1, 1.58, 36.32], [-0.1, 7.65, 34.32], [-10.03, 1.58, 34.34], [-10.01, 7.66, 32.37], [-0.08, 1.63, 32.41], [-0.13, 7.78, 30.53], [-10.04, 1.69, 30.43], [-10.18, 7.92, 28.51], [-0.51, 1.56, 28.09], [-8.04, 3.61, 38.2], [-6.06, 5.63, 38.21], [-6.06, 3.6, 36.31], [-8.04, 5.63, 36.32], [-8.04, 3.61, 34.32], [-6.06, 5.63, 34.34], [-6.06, 3.55, 32.43], [-8.07, 5.61, 32.36], [-8.04, 3.44, 30.47], [-6.08, 5.46, 30.48], [-5.92, 3.55, 28.38], [-8.02, 5.01, 28.48], [-4.07, 3.61, 38.2], [-2.09, 5.63, 38.21], [-2.09, 3.6, 36.31], [-4.07, 5.63, 36.32], [-4.07, 3.61, 34.32], [-2.09, 5.63, 34.34], [-2.05, 3.67, 32.42], [-4.06, 5.6, 32.41], [-4.03, 3.57, 30.47], [-2.04, 5.7, 30.37], [-1.13, 4.27, 27.9], [-3.93, 5.33, 28.45], [-0.1, 3.61, 38.2], [-10.03, 5.63, 38.21], [-10.03, 3.6, 36.31], [-0.1, 5.63, 36.32], [-0.1, 3.61, 34.32], [-10.03, 5.63, 34.34], [-10.04, 3.65, 32.37], [-0.09, 5.67, 32.36], [-0.08, 3.71, 30.27], [-10.06, 5.68, 30.34], [-10.55, 5.11, 27.67], [-0.64, 6.79, 28.23]], "relaxed_positions_A": [[-1.46, 1.99, 6.59], [-5.97, 5.22, 7.06], [-2.96, 4.26, 7.57], [-5.96, 7.85, 7.5], [-3.0, 0.98, 7.96], [-5.93, 3.06, 7.82], [-2.98, 2.67, 8.26], [-5.93, 1.39, 8.26], [-1.5, 3.7, 8.39], [-4.5, 0.35, 8.35], [-4.43, 3.7, 8.36], [-1.46, 0.35, 8.36], [-2.04, 5.39, 8.56], [-5.01, 6.78, 8.58], [-3.9, 5.39, 8.55], [-0.94, 6.77, 8.58], [-3.9, 2.72, 9.86], [-0.93, 1.33, 9.86], [-2.04, 2.72, 9.88], [-5.02, 1.33, 9.85], [-4.44, 4.41, 10.02], [-1.47, 7.73, 10.03], [-1.51, 4.41, 10.04], [-4.48, 7.73, 10.02], [-2.98, 5.47, 10.07], [-5.95, 6.68, 10.09], [-2.98, 7.17, 10.71], [-5.95, 4.97, 10.71], [-2.98, 3.84, 10.92], [-5.95, 0.2, 10.92], [-4.47, 6.07, 11.79], [-1.49, 6.07, 11.79], [-2.98, 1.1, 11.79], [-5.95, 2.95, 11.79], [-5.95, 0.2, 12.66], [-2.98, 3.85, 12.66], [-5.95, 4.98, 12.92], [-2.98, 7.16, 12.92], [-5.95, 6.67, 13.53], [-2.98, 5.47, 13.53], [-4.48, 7.73, 13.58], [-1.51, 4.41, 13.58], [-1.47, 7.73, 13.58], [-4.45, 4.41, 13.58], [-5.03, 1.32, 13.73], [-2.05, 2.72, 13.73], [-0.93, 1.32, 13.73], [-3.9, 2.72, 13.73], [-0.93, 6.77, 15.06], [-3.9, 5.37, 15.06], [-5.03, 6.77, 15.06], [-2.05, 5.37, 15.06], [-1.47, 0.36, 15.21], [-4.45, 3.68, 15.21], [-4.48, 0.36, 15.21], [-1.51, 3.68, 15.21], [-5.95, 1.43, 15.26], [-2.98, 2.62, 15.26], [-5.95, 3.11, 15.87], [-2.98, 0.93, 15.87], [-5.95, 7.89, 16.13], [-2.98, 4.24, 16.13], [-1.49, 2.02, 17.0], [-4.47, 2.02, 17.0], [-5.95, 5.14, 17.0], [-2.98, 7.0, 17.0], [-2.98, 4.24, 17.87], [-5.95, 7.89, 17.87], [-2.98, 0.93, 18.13], [-5.95, 3.11, 18.13], [-2.98, 2.62, 18.74], [-5.95, 1.43, 18.74], [-1.51, 3.68, 18.79], [-4.48, 0.36, 18.79], [-4.45, 3.68, 18.79], [-1.47, 0.36, 18.79], [-2.05, 5.37, 18.94], [-5.03, 6.77, 18.94], [-3.9, 5.37, 18.94], [-0.93, 6.77, 18.94], [-3.9, 2.72, 20.27], [-0.93, 1.32, 20.27], [-2.05, 2.72, 20.27], [-5.03, 1.32, 20.27], [-4.45, 4.41, 20.42], [-1.47, 7.73, 20.42], [-1.51, 4.41, 20.42], [-4.48, 7.73, 20.42], [-2.98, 5.47, 20.46], [-5.95, 6.67, 20.46], [-2.98, 7.16, 21.08], [-5.95, 4.98, 21.08], [-2.98, 3.85, 21.34], [-5.95, 0.2, 21.34], [-4.47, 6.07, 22.21], [-1.49, 6.07, 22.21], [-2.98, 1.1, 22.21], [-5.95, 2.95, 22.21], [-5.96, 0.24, 23.06], [-2.98, 3.82, 23.09], [-5.96, 4.97, 23.3], [-2.98, 7.17, 23.32], [-5.96, 6.69, 23.89], [-2.99, 5.45, 23.91], [-4.49, 7.75, 23.97], [-1.51, 4.4, 23.98], [-1.47, 7.76, 24.0], [-4.47, 4.39, 23.98], [-5.04, 1.33, 24.16], [-2.04, 2.72, 24.2], [-0.93, 1.34, 24.21], [-3.92, 2.72, 24.19], [-0.94, 6.76, 25.44], [-3.97, 5.34, 25.4], [-5.05, 6.75, 25.4], [-2.03, 5.35, 25.39], [-1.48, 0.39, 25.65], [-4.47, 3.68, 25.66], [-4.53, 0.38, 25.62], [-1.51, 3.7, 25.64], [-5.98, 1.39, 25.71], [-3.0, 2.66, 25.73], [-5.96, 3.04, 26.24], [-3.0, 1.04, 26.29], [-6.01, 7.82, 26.44], [-3.0, 4.29, 26.49], [-5.08, 1.23, 27.92], [-3.01, 6.94, 26.64], [-7.41, 1.99, 6.59], [-0.02, 5.22, 7.06], [-8.91, 4.26, 7.57], [-0.01, 7.85, 7.5], [-8.95, 0.98, 7.96], [-11.88, 3.06, 7.82], [-8.94, 2.67, 8.26], [-11.88, 1.39, 8.26], [-7.46, 3.7, 8.39], [-10.45, 0.35, 8.35], [-10.39, 3.7, 8.36], [-7.41, 0.35, 8.36], [-8.0, 5.39, 8.56], [-10.96, 6.78, 8.58], [-9.86, 5.39, 8.55], [-6.89, 6.77, 8.58], [-9.86, 2.72, 9.86], [-6.88, 1.33, 9.86], [-8.0, 2.72, 9.88], [-10.98, 1.33, 9.85], [-10.39, 4.41, 10.02], [-7.43, 7.73, 10.03], [-7.46, 4.41, 10.04], [-10.44, 7.73, 10.02], [-8.93, 5.47, 10.07], [-11.91, 6.68, 10.09], [-8.93, 7.17, 10.71], [-11.91, 4.97, 10.71], [-8.93, 3.84, 10.92], [-11.91, 0.2, 10.92], [-10.42, 6.07, 11.79], [-7.44, 6.07, 11.79], [-8.93, 1.1, 11.79], [-11.91, 2.95, 11.79], [-11.91, 0.2, 12.66], [-8.93, 3.85, 12.66], [-11.91, 4.98, 12.92], [-8.93, 7.16, 12.92], [-11.91, 6.67, 13.53], [-8.93, 5.47, 13.53], [-10.44, 7.73, 13.58], [-7.46, 4.41, 13.58], [-7.43, 7.73, 13.58], [-10.4, 4.41, 13.58], [-10.98, 1.32, 13.73], [-8.0, 2.72, 13.73], [-6.88, 1.32, 13.73], [-9.86, 2.72, 13.73], [-6.88, 6.77, 15.06], [-9.86, 5.37, 15.06], [-10.98, 6.77, 15.06], [-8.0, 5.37, 15.06], [-7.43, 0.36, 15.21], [-10.4, 3.68, 15.21], [-10.44, 0.36, 15.21], [-7.46, 3.68, 15.21], [-11.91, 1.43, 15.26], [-8.93, 2.62, 15.26], [-11.91, 3.11, 15.87], [-8.93, 0.93, 15.87], [-11.91, 7.89, 16.13], [-8.93, 4.24, 16.13], [-7.44, 2.02, 17.0], [-10.42, 2.02, 17.0], [-11.91, 5.14, 17.0], [-8.93, 7.0, 17.0], [-8.93, 4.24, 17.87], [-11.91, 7.89, 17.87], [-8.93, 0.93, 18.13], [-11.91, 3.11, 18.13], [-8.93, 2.62, 18.74], [-11.91, 1.43, 18.74], [-7.46, 3.68, 18.79], [-10.44, 0.36, 18.79], [-10.4, 3.68, 18.79], [-7.43, 0.36, 18.79], [-8.0, 5.37, 18.94], [-10.98, 6.77, 18.94], [-9.86, 5.37, 18.94], [-6.88, 6.77, 18.94], [-9.86, 2.72, 20.27], [-6.88, 1.32, 20.27], [-8.0, 2.72, 20.27], [-10.98, 1.32, 20.27], [-10.4, 4.41, 20.42], [-7.43, 7.73, 20.42], [-7.46, 4.41, 20.42], [-10.44, 7.73, 20.42], [-8.93, 5.47, 20.46], [-11.91, 6.67, 20.46], [-8.93, 7.16, 21.08], [-11.91, 4.98, 21.08], [-8.93, 3.85, 21.34], [-11.91, 0.2, 21.34], [-10.42, 6.07, 22.21], [-7.44, 6.07, 22.21], [-8.93, 1.1, 22.21], [-11.91, 2.95, 22.21], [-11.91, 0.24, 23.11], [-8.95, 3.82, 23.1], [-11.91, 4.98, 23.32], [-8.94, 7.17, 23.31], [-11.91, 6.69, 23.94], [-8.94, 5.46, 23.92], [-10.44, 7.75, 24.01], [-7.46, 4.4, 24.0], [-7.43, 7.75, 23.95], [-10.42, 4.41, 24.01], [-10.98, 1.35, 24.23], [-8.01, 2.73, 24.2], [-6.89, 1.34, 24.16], [-9.87, 2.73, 24.2], [-6.89, 6.76, 25.37], [-9.87, 5.39, 25.43], [-10.97, 6.77, 25.45], [-7.97, 5.37, 25.39], [-7.43, 0.39, 25.59], [-10.4, 3.7, 25.68], [-10.44, 0.36, 25.7], [-7.45, 3.69, 25.69], [-0.01, 1.39, 25.82], [-8.92, 2.67, 25.76], [-0.02, 3.11, 26.32], [-8.92, 1.02, 26.29], [-0.01, 7.87, 26.51], [-8.9, 4.33, 26.5], [-10.03, 2.57, 27.91], [-8.49, 6.97, 27.01], [-8.0, 7.6, 38.24], [-6.01, 1.53, 38.25], [-6.01, 7.6, 36.36], [-8.0, 1.53, 36.36], [-8.0, 7.6, 34.36], [-6.01, 1.53, 34.38], [-6.08, 7.59, 32.43], [-8.01, 1.51, 32.41], [-8.01, 7.53, 30.34], [-5.99, 1.51, 30.45], [-6.0, 7.01, 28.43], [-7.8, 1.28, 28.41], [-4.03, 7.6, 38.24], [-2.04, 1.53, 38.25], [-2.04, 7.6, 36.36], [-4.03, 1.53, 36.36], [-4.03, 7.6, 34.36], [-2.04, 1.53, 34.38], [-2.05, 7.62, 32.41], [-4.01, 1.53, 32.41], [-4.2, 7.48, 30.64], [-1.94, 1.7, 30.51], [-2.81, 0.04, 28.75], [-3.07, 2.65, 28.12], [-0.06, 7.6, 38.24], [-9.98, 1.53, 38.25], [-9.98, 7.6, 36.36], [-0.06, 1.53, 36.36], [-0.06, 7.6, 34.36], [-9.98, 1.53, 34.38], [-9.96, 7.6, 32.39], [-0.03, 1.57, 32.44], [-0.07, 7.7, 30.57], [-9.98, 1.62, 30.45], [-10.2, 7.93, 28.48], [-0.5, 1.55, 28.16], [-8.0, 3.55, 38.24], [-6.01, 5.57, 38.25], [-6.01, 3.55, 36.36], [-8.0, 5.57, 36.36], [-8.0, 3.55, 34.36], [-6.01, 5.58, 34.38], [-6.01, 3.51, 32.46], [-8.04, 5.56, 32.4], [-7.99, 3.43, 30.54], [-6.02, 5.45, 30.55], [-5.82, 3.57, 28.46], [-7.95, 5.0, 28.53], [-4.03, 3.55, 38.24], [-2.04, 5.57, 38.25], [-2.04, 3.55, 36.36], [-4.03, 5.57, 36.36], [-4.03, 3.55, 34.36], [-2.04, 5.58, 34.38], [-2.01, 3.61, 32.43], [-4.01, 5.55, 32.45], [-3.99, 3.53, 30.53], [-2.01, 5.65, 30.42], [-1.07, 4.25, 28.05], [-3.79, 5.31, 28.46], [-0.06, 3.55, 38.24], [-9.98, 5.57, 38.25], [-9.98, 3.55, 36.36], [-0.06, 5.57, 36.36], [-0.06, 3.55, 34.36], [-9.98, 5.58, 34.38], [-10.0, 3.58, 32.4], [-0.04, 5.61, 32.39], [-0.05, 3.62, 30.4], [-10.0, 5.61, 30.36], [-10.5, 5.16, 27.81], [-0.66, 6.78, 28.23]], "largest_force_eV_per_A": 0.071}, "notes_on_the_results": {"warnings": ["The slab of MgB₇ carries a field, by which its levels are put 0.19 eV higher at the interface than in its middle. The values are less sure for that.", "Alone, the slab of MgB₇ has states deep in its gap, as a face that isn't fully reconstructed does. Its bare levels, the dipole and the work may therefore be far from a real surface's, and so may the line-up where the crystals hardly bond.", "The joined cell has rearranged, moving an atom of Pd in ScPd₃ by 1.8 Å, and another search could end elsewhere.", "Alone, the slab of MgB₇ has rearranged, moving an atom of Mg by 1.7 Å. Its bare levels are that slab's, and the work is measured against it."]}, "run_times": ["structure search with the learned potential PET-MAD and D3 (328 atoms): 2,066 s on 16 vCPUs (AMD EPYC).", "r²SCAN+rVV10 potentials and edges of a bulk crystal in our DFT code (32 atoms): 11 s on 16 vCPUs (Intel Xeon).", "HSE06 band edges of a bulk crystal in our DFT code (32 atoms): 22 s on 16 vCPUs (Intel Xeon).", "r²SCAN+rVV10 relaxation of a slab in our DFT code, 5 runs (72 to 328 atoms): 36 to 2,100 s each on 16 vCPUs (AMD EPYC).", "r²SCAN+rVV10 single point of a slab in our DFT code, 2 runs (328 atoms): 423 to 778 s each on 60 vCPUs (AMD EPYC, Intel Xeon).", "r²SCAN+rVV10 single point of a slab in our DFT code, 3 runs (72 to 256 atoms): 34 to 207 s each on 16 vCPUs (AMD EPYC, Intel Xeon)."]}